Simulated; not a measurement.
{"formula": "Sc2AuGa3", "space_group": "Pmm2", "property": "Bader charges", "method": {"name": "r²SCAN, with Bader's analysis of the density", "program": "our DFT code", "known_error": "In our tests on over 100 crystals, our DFT code's and VASP's mean charges of an element differed by 0.01 e in the median, and by about 0.3 e at most, in perchlorates, where our DFT code's match a calculation with all the electrons."}, "notes": ["Sites are numbered by element in the order of the structure's list, and are given only where an element's atoms differ by 0.05 e or more.", "A Bader charge is not an oxidation state: in a salt it's usually smaller, and in an alloy it also counts how the atoms share the space.", "Our own script averages the atoms' charges, and gives any maximum of the density on a bond between two like atoms of a non-metal or metalloid to those atoms.", "Electrons between the atoms, as in an electride, count as an atom's unless the density has a maximum there.", "The values leave out spin–orbit coupling."], "caution": "The crystal's structure or ground state is in some doubt; see the notes after the results.", "values": {"mean_charges_e": {"Sc": 1.51, "Au": -1.38, "Ga": -0.55}, "charges_of_unlike_sites_e": {"Sc1": 1.48, "Sc2": 1.54, "Ga1": -0.54, "Ga2": -0.78, "Ga3": -0.32}, "mean_basin_volumes_Å3": {"Sc": 11.7, "Au": 25.0, "Ga": 19.7}}, "structure": {"cell": {"a": 3.271, "b": 4.373, "c": 7.523}, "sites": [["Sc", "1a", 0, 0, 0], ["Sc", "1b", 0, 0.5, 0.4927], ["Au", "1c", 0.5, 0, 0.6634], ["Ga", "1c", 0.5, 0, 0.3269], ["Ga", "1d", 0.5, 0.5, 0.163], ["Ga", "1d", 0.5, 0.5, 0.8323]], "relaxed_in": "r²SCAN", "starting_structure": "a guess, made by putting other elements into another crystal's structure, and relaxing or resizing it with learned potentials"}, "ground_state": {"method": "r²SCAN", "program": "our DFT code", "energy_above_hull_meV_per_atom": 32, "magnetic_order": "ferromagnetic", "kind_of_order_is_decided_in_this_method": false}, "notes_on_the_results": {"notes": ["The remaining notes are on the crystal's structure and ground state.", "The crystal lies 32 meV per atom above another structure of this formula, one built by analogy with a form of Lu₂CuGa₃, in space group P3m1.", "DFT often gives a metal weak moments that the real one lacks, so this one's may not be real."]}, "run_times": {"this_property": ["Our DFT code, r²SCAN single point with Bader charges (6 atoms, 840 k-points, spin-polarised): 2.5 min on 4 vCPUs (AMD EPYC)."]}}